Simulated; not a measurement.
{"property": "local vibrational modes of a defect", "host": "orthorhombic Si₂N₂O", "formula": "Si2N2O", "defect": "P on a site of Si paired with an interstitial H", "symbol": "P_Si–H_i", "charge": "0", "space_group_of_the_host": "Cmc2_1", "series": ["Local modes of an interstitial H paired with another defect, in orthorhombic Si₂N₂O", "Local modes of P_Si–H_i in orthorhombic Si₂N₂O, by charge", "Local modes of P_Si–H_i(0) across hosts"], "method": "Every value is calculated by DFT, and not measured, in the plane-wave PAW program VASP 6.6.1, and is in the meta-GGA r²SCAN unless it's under another method's name. The cell has 80 sites, on the lattice of r²SCAN in our DFT code, with one mean-value k-point, a cutoff of 500 eV and the PAW files H_GW, N_GW_new, O_GW_new, P_GW and Si. Each run began with a rough one in PBEsol. The form and spin that it starts from were the lowest at this charge in HSE06, in a search of many sites, shapes and spins in our DFT code, on an earlier build, in which this charge is stable for some Fermi levels. That leaves out states whose carrier spreads into the host's bands. Such a search misses a lower form in about 4% of cases. r²SCAN relaxed that start, and moved each light atom (H#1 and P#2) by ±0.02 Å along three axes. The other force constants began as the perfect supercell's in r²SCAN, with guessed springs for new bonds. Those that a local mode needs were then calculated, by further moves along it, until at least 95% of it lay along calculated moves. That analysis is by our own code. To compare methods, the screened hybrid HSE06 and the GGAs PBEsol and RPBE were each set to relax the defect in that cell, and to move it there along the highest of those modes, up to three (only the highest of a degenerate set), allowing for a small change in their shape. All keep that one lattice. Each method's own would change its values. A stretch's anharmonic levels solve Schrödinger's equation on r²SCAN's curve along that mode alone. That leaves out its coupling to bends, rotation and the neighbours' own motion, which matters most for H between two atoms or in a strong hydrogen bond. There is no dispersion term, spin–orbit coupling, temperature or zero-point expansion of the lattice.", "lab_check": "For modes of H, r²SCAN passed a check against 43 measured lines, mostly stretches, in Si, Ge, III–V and II–VI compounds and oxides. Taking the anharmonic fundamental where one is given, it was 3.3% off on average and 12% at worst, and its changes between defects in one host were 15% off, with the right sign in all 61 that were over 3%. Ten of those stretches have only a harmonic value, which was 5% too high on average. With the same anharmonic shifts, HSE06 was about 4% off (mostly too high), PBEsol 6% (mostly too low) and RPBE 3%. For modes of heavier atoms, r²SCAN passed a check against 45 measured lines in semiconductors, with none in an oxide. It found no mode for one. Its harmonic values of the rest were 2.0% off on average and 9% at worst, and its changes between defects in one host were 8% off, with the right sign in 269 of the 270 that were over 3%. HSE06 was about 2% off, and PBEsol and RPBE 3 to 4% too low. Over both H and heavier atoms, 45 isotope shifts were 4.6% off. Most of the measured lines were read in abstracts, reviews and tables, and no mode in a gap of the host's bands was among them.", "known_error": "In 95 defects in oxides, nitrides and other crystals with wide gaps, a cell of about twice this size changed local modes by 0.5% on average and 2.6% at most, but for one that relaxed otherwise. A 2×2×2 k-mesh changed those of about 120 defects by 0.2% on average and 3% at most. Harder PAW files at 950 eV changed 115 defects' modes by 0.5% on average and 7% at most. Moving every atom changed three defects' by at most 0.2%. A mode near a band's edge can count as local in one cell and not in another, and one can be missed if it's weakly localised, above all in a gap, or if it lies mostly on a displaced neighbour. Under 1,000 cm⁻¹ HSE06's values, which come from its forces, are now and then rough. ", "definitions": "A local mode here lies outside the perfect crystal's phonon bands (over 1% above their top, or in a gap and 2.5% clear of them), and has at least 30% of its kinetic energy on the light atoms and their neighbours. The defect's other atoms may have modes of their own, which are given apart, and only where they were calculated and lie over 2% above the bands. The point group is that of the atoms within about 3 Å of the defect, to 0.05 Å. Modes that it makes degenerate are given as one, at their mean, since the cell's shape and its k-points can split them, and can lower the point group too. Wavenumbers are harmonic unless they're called anharmonic, and are for each element's commonest isotope. Whether a mode shows in infrared absorption or Raman scattering isn't calculated. A light atom's force constants and own wavenumbers are with every other atom held, along its three principal axes, and aren't lines of a spectrum. Its quartiles are those of the wavenumbers among which its kinetic energy along that axis is shared once all atoms move. Inside the host's bands these are rough, since they rest mostly on the perfect crystal's force constants, and are no sharp lines. A small v is a vacancy.", "structure_in_r²SCAN": {"shape": "One H lies between the sites, with 1 P at 1.42 Å, 1 O at 2.08 Å and 3 N at 2.21 to 2.35 Å. One P lies 0.34 Å from a 4-fold site of Si, with 1 H at 1.42 Å, 1 O at 1.61 Å and 3 N at 1.70 to 1.90 Å. Those two atoms are 1.42 Å apart.", "point_group": "C1", "atoms_Å": {"H#1": "0.000 0.000 0.000", "P#2": "0.577 1.166 0.561", "O#3": "-0.872 1.470 1.186", "N#4": "1.684 0.215 1.425", "N#5": "1.140 1.611 -0.988", "N#6": "1.133 2.804 1.357"}, "largest_force_left_eV/Å": 0.009}, "electrons_in_r²SCAN": {"net_spin_μB": 0, "least_gap_within_one_spin_at_the_k_point_eV": 5.77, "energies_of_other_net_spins_above_it_unrelaxed_eV": {"2 μB": 5.59}}, "top_of_the_host's_phonon_bands_in_r²SCAN": "1209 cm⁻¹, from the force constants of a perfect cell of 160 sites. Those lack the long-range field of the longest longitudinal optical waves, which may lie higher, or in a gap. Without that field a gap among the optical bands can also close, and a mode in it then isn't listed.", "local_modes": [{"r²SCAN_wavenumber_cm⁻¹": 2335, "degeneracy": 1, "lies": "93% above the host's phonon bands", "motion": "It mainly stretches P#2–H#1.", "shares_of_its_kinetic_energy": {"H#1": 0.97, "P#2": 0.03}, "moves_for_a_longest_of_1": {"H#1": "-0.35 -0.83 -0.43"}, "changes_of_bonds_with_those_moves": {"H#1–P#2": 1.03}, "isotopes_in_r²SCAN": [{"change": "D in place of H at H#1", "wavenumber_cm⁻¹": 1674, "shift_cm⁻¹": -660.5, "ratio_of_H's_to_D's": 1.394}], "anharmonic_in_r²SCAN": {"fundamental_cm⁻¹": 2251, "change_from_the_harmonic_%": -3.6, "first_overtone_cm⁻¹": 4424, "fundamental_with_D_cm⁻¹": 1631, "ratio_of_H's_to_D's": 1.38, "change_in_P#2–H#1_in_Å_and_energy_in_eV": ["-0.309 1.630", "-0.154 0.306", "0.000 0.000", "0.154 0.183", "0.309 0.584", "0.463 1.077"]}, "by_method_cm⁻¹": {"r²SCAN": 2335, "HSE06": 2358, "PBEsol": 2252, "RPBE": 2319}, "methods'_range_as_%_of_their_mean": 4.6}, {"r²SCAN_wavenumber_cm⁻¹": 1419, "degeneracy": 1, "lies": "17% above the host's phonon bands", "motion": "H#1 moves across its bond to P#2: a bend, or wag.", "shares_of_its_kinetic_energy": {"H#1": 0.93, "O#3": 0.03}, "moves_for_a_longest_of_1": {"H#1": "-0.91 0.20 0.36"}, "isotopes_in_r²SCAN": [{"change": "D in place of H at H#1", "no_value": "It then mixes with other modes, or no longer counts as local."}, {"change": "¹⁸O in place of ¹⁶O at O#3", "wavenumber_cm⁻¹": 1416, "shift_cm⁻¹": -2.5}], "by_method_cm⁻¹": {"r²SCAN": 1419, "HSE06": 1416, "PBEsol": 1333, "RPBE": 1370}, "methods'_range_as_%_of_their_mean": 6.2}, {"r²SCAN_wavenumber_cm⁻¹": 1278, "degeneracy": 1, "lies": "6% above the host's phonon bands, but so near them that the longest longitudinal optical waves, which the cell lacks, may reach it", "motion": "H#1 moves across its bond to P#2: a bend, or wag.", "shares_of_its_kinetic_energy": {"H#1": 0.87, "N#4": 0.06, "N#5": 0.05}, "moves_for_a_longest_of_1": {"H#1": "0.21 -0.51 0.83", "N#4": "-0.04 -0.01 -0.05", "N#5": "0.03 0.05 -0.03"}, "isotopes_in_r²SCAN": [{"change": "D in place of H at H#1", "no_value": "It then mixes with other modes, or no longer counts as local."}], "by_method_cm⁻¹": {"r²SCAN": 1278, "HSE06": 1287, "PBEsol": 1216, "RPBE": 1239}, "methods'_range_as_%_of_their_mean": 5.7}, {"r²SCAN_wavenumber_cm⁻¹": 846, "degeneracy": 1, "lies": "in the gap between the host's phonon bands, from 768 to 890 cm⁻¹", "motion": "It mainly stretches N#5–P#2.", "shares_of_its_kinetic_energy": {"N#5": 0.38, "N#4": 0.23, "P#2": 0.11}, "moves_for_a_longest_of_1": {"H#1": "-0.02 0.29 -0.52", "P#2": "-0.04 -0.15 0.32", "O#3": "0.04 -0.02 -0.07", "N#4": "-0.36 0.68 -0.06", "N#5": "0.47 -0.10 -0.88", "N#6": "0.16 0.11 -0.02"}, "changes_of_bonds_with_those_moves": {"P#2–O#3": -0.19, "P#2–N#4": -0.87, "P#2–N#5": 1.27, "P#2–N#6": 0.14}}], "light_atoms_in_r²SCAN": [{"atom": "H#1", "neighbours_Å": {"P#2": 1.417}, "principal_axes": [{"axis": "-0.35 -0.83 -0.43", "force_constant_eV/Å²": 19.7, "own_wavenumber_cm⁻¹": 2305, "quartiles_cm⁻¹": [2330, 2330, 2330]}, {"axis": "-0.91 0.19 0.37", "force_constant_eV/Å²": 7.06, "own_wavenumber_cm⁻¹": 1380, "quartiles_cm⁻¹": [1420, 1420, 1420]}, {"axis": "0.23 -0.52 0.82", "force_constant_eV/Å²": 5.52, "own_wavenumber_cm⁻¹": 1221, "quartiles_cm⁻¹": [1280, 1280, 1280]}], "harmonic_zero_point_energy_saved_by_D_meV": 88}, {"atom": "P#2", "neighbours_Å": {"H#1": 1.417, "O#3": 1.607, "N#4": 1.696, "N#5": 1.707, "N#6": 1.904}, "principal_axes": [{"axis": "-0.87 0.29 0.39", "force_constant_eV/Å²": 49.3, "own_wavenumber_cm⁻¹": 658, "quartiles_cm⁻¹": [320, 680, 750]}, {"axis": "0.25 -0.42 0.87", "force_constant_eV/Å²": 41.1, "own_wavenumber_cm⁻¹": 600, "quartiles_cm⁻¹": [360, 460, 710]}, {"axis": "0.42 0.86 0.30", "force_constant_eV/Å²": 35.4, "own_wavenumber_cm⁻¹": 557, "quartiles_cm⁻¹": [220, 380, 490]}]}], "bonds_by_method_Å": {"H#1–P#2": {"r²SCAN": 1.417, "HSE06": 1.416, "PBEsol": 1.434, "RPBE": 1.422}}, "host_crystal": {"primitive_cell_Å": ["0.0000 0.0000 4.8559", "4.4423 2.7505 0.0000", "-4.4423 2.7505 0.0000"], "supercell_matrices": {"80 sites": [[0, 2, 0], [1, -1, -2], [-2, 1, 0]]}}, "run_times": ["r²SCAN relaxation, force constants and local modes, in VASP, in the small cell (81 atoms): 2,609 s on 16 vCPUs (AMD EPYC).", "HSE06 relaxation and displacements, in VASP, in the small cell (81 atoms): 1,774 s on 32 vCPUs (AMD EPYC).", "PBEsol relaxation and displacements, in VASP, in the small cell (81 atoms): 344 s on 16 vCPUs (Intel Xeon).", "RPBE relaxation and displacements, in VASP, in the small cell (81 atoms): 443 s on 16 vCPUs (Intel Xeon).", "r²SCAN single point at another spin, in VASP, in the small cell (81 atoms): 226 s on 16 vCPUs (AMD EPYC)."]}